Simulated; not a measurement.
{"property": "how strain changes a point defect's energies", "host": "quartz-type GeO2", "formula": "GeO2", "defect": "F on a site of O", "symbol": "F_O", "method": "Plane-wave PAW DFT, in a supercell of 126 sites with one k-point away from Γ, Gaussian smearing of 0.01 eV and no symmetry, at 0 K and without vibrations, dispersion or spin–orbit coupling. Each charge starts from its own lowest site, structure and spin, which a search of many sites, rebonded shapes and random moves had found in r²SCAN and HSE06, without strain and with an older build. HSE06 relaxed the atoms to 0.005 eV/Å without strain, and to 0.01 at each strain of the series. DD-r²SCAN and r²SCAN each moved the atoms again, without strain. Each method has its own lattice and elastic constants, and its cutoff's middle is 510 eV in HSE06, 570 eV in DD-r²SCAN and 570 eV in r²SCAN. DD-r²SCAN is a dielectric-dependent global hybrid on r²SCAN, whose 33.9% of exact exchange is the inverse of r²SCAN's optical permittivity. Each relaxed cell was searched for lower electronic states. A strained one starts from the unstrained structure and magnetic order, so another form may come lower under strain. Dipoles come from the stress less the perfect supercell's, averaged over the defect's own symmetry. Charged formation energies have Kumagai and Oba's correction, with r²SCAN's static permittivity and its slope in the strain. Their dipoles take the band edge's own slope, in place of the program's estimated offset.", "known_error": "Against measurements, and as a share of their mean size, HSE06 missed the volumes of 12 dopants in Si, Ge, GaAs and diamond by 20% on average, the pressure shifts of 16 levels in Si, Ge, GaAs and InP by 19%, and the traceless dipoles of 6 defects in Si and diamond by 26%, with every clear sign right. Most of those levels' shifts are largely the band's own. No other host was checked, and so no oxide or nitride.", "definitions": "Strain and stress are positive in tension. The conventional cell's a lies along x and its b in the plane of x and y, and tensors are listed as xx, yy, zz, yz, xz and xy. The elastic dipole is minus the formation energy's slope in the strain, with the atoms' chemical potentials fixed. The relaxation volume is that energy's slope in the pressure, where 1 Å³ is 6.24 meV/GPa. It's the crystal's change of volume at a fixed number of sites. An atom's listed neighbours are only its nearest, and may leave out bonds that are over about a tenth longer. A charged defect's values depend on where its electrons go, and have the Fermi level tied to the valence band's top unless they name the conduction band. Where a strain splits either edge, dipoles and slopes take its mean, while the series takes the highest valence state and the lowest conduction one. Under biaxial strain the crystal is a film on the named plane with a free face, and under uniaxial stress a bar along the named direction with free sides, both by linear elasticity. Slopes are for the printed orientation under each equivalent plane or direction. The series takes at each sign the one that lowers the energy most, as if the defect could turn. Each charge is oriented and turned by itself, so the difference of two charges' printed slopes needn't be a level's. The values hold only for the printed form and its copies under the host's symmetry. Any form on an unlike site or along an unlike bond wasn't strained, though it can lie close in energy and have slopes of the other sign.", "notes": [], "host_crystal": {"space_group": "P3_121", "a_b_c_Å": {"HSE06": [5.066, 5.066, 5.698], "DD-r²SCAN": [4.996, 4.996, 5.633], "r²SCAN": [4.987, 4.987, 5.675]}, "volume_per_atom_Å3": {"HSE06": 14.07, "DD-r²SCAN": 13.53, "r²SCAN": 13.58}, "bulk_modulus_GPa": {"HSE06": 37, "DD-r²SCAN": 39, "r²SCAN": 40}, "elastic_constants_in_HSE06_GPa": {"C11": 62, "C12": 19, "C13": 22, "C14": -3, "C24": 3, "C33": 99, "C44": 37, "C56": -3, "C66": 22}, "band_gap_eV": {"HSE06": 5.51, "DD-r²SCAN": 7.84, "r²SCAN": 4.22}, "gap_under_pressure_meV_per_GPa": {"HSE06": 56.0, "DD-r²SCAN": 51.3, "r²SCAN": 41.7}, "dipole_to_add_per_unit_charge_for_the_conduction_band_in_HSE06_eV": [2.2, 2.2, 1.5, 0.0, 0.0, 0.0]}, "states": [{"charge": 1, "net_spin_μB": 0, "structure_in_HSE06": {"point_group_within_0.1_Å": "1", "in_words": "One F has 2 Ge at 1.87 to 1.92 Å, and lies 0.17 Å from a site of O, which in the perfect crystal has 2 neighbours at a mean 1.74 Å.", "nearest_atoms_Å": ["F 0.00 0.00 0.00", "Ge 0.69 -1.59 -0.70", "Ge -1.09 0.67 1.42"]}, "Bader_charges_and_volumes_in_HSE06": "F -0.76 e and 15.3 Å³; the perfect host's Ge +2.60 e and 7.5 Å³; the perfect host's O -1.30 e and 17.3 Å³", "elastic_dipole_eV": {"HSE06": [-0.8, -0.5, 0.8, -1.3, 0.3, 0.6], "DD-r²SCAN": [-0.8, -0.7, 1.0, -1.6, 0.4, 0.8], "r²SCAN": [-0.8, -0.5, 1.1, -1.4, 0.4, 0.8]}, "relaxation_volume_Å3": {"HSE06": -1.6, "DD-r²SCAN": -1.8, "r²SCAN": -1.3}, "relaxation_volume_with_the_Fermi_level_at_the_conduction_band_Å3": {"HSE06": 7.4, "DD-r²SCAN": 6.5, "r²SCAN": 5.3}, "slopes_of_the_formation_energy": {"meV_per_%_of_biaxial_strain": {"(0 0 1)": {"HSE06": 17, "DD-r²SCAN": 19, "r²SCAN": 18}}, "meV_per_%_of_strain_under_uniaxial_stress": {"[1 0 0]": {"HSE06": 9, "DD-r²SCAN": 10, "r²SCAN": 8}, "[1 1 0]": {"HSE06": -2, "DD-r²SCAN": -3, "r²SCAN": -4}, "[0 1 0]": {"HSE06": 12, "DD-r²SCAN": 15, "r²SCAN": 14}}}}, {"charge": -1, "net_spin_μB": 0, "structure_in_HSE06": {"point_group_within_0.1_Å": "1", "in_words": "One F lies between the sites, with 1 Ge at 1.85 Å. A site of O, which in the perfect crystal has 2 neighbours at a mean 1.74 Å, is empty, with 1 Ge at 1.29 Å and 1 Ge at 1.49 Å from its middle. The host's other largest moves are Ge by 0.47 Å, O by 0.38 Å, O by 0.32 Å and Ge by 0.31 Å.", "nearest_atoms_Å": ["F -0.76 0.08 -0.05", "Ge 0.71 0.69 -0.99", "Ge 1.75 -1.13 0.40", "O -1.98 1.95 1.37", "O 0.34 2.37 -0.52"]}, "Bader_charges_and_volumes_in_HSE06": "F -0.80 e and 13.6 Å³", "elastic_dipole_eV": {"HSE06": [0.1, 1.7, -3.0, 2.7, -0.2, -0.4], "DD-r²SCAN": [0.2, 2.0, -3.6, 2.8, -0.3, -0.5], "r²SCAN": [0.7, 1.9, -3.5, 2.6, -0.1, -0.7]}, "relaxation_volume_Å3": {"HSE06": 0.6, "DD-r²SCAN": 1.1, "r²SCAN": 2.0}, "relaxation_volume_with_the_Fermi_level_at_the_conduction_band_Å3": {"HSE06": -8.3, "DD-r²SCAN": -7.2, "r²SCAN": -4.7}, "slopes_of_the_formation_energy": {"meV_per_%_of_biaxial_strain": {"(0 0 1)": {"HSE06": -31, "DD-r²SCAN": -37, "r²SCAN": -41}}, "meV_per_%_of_strain_under_uniaxial_stress": {"[1 0 0]": {"HSE06": -5, "DD-r²SCAN": -4, "r²SCAN": -6}, "[1 1 0]": {"HSE06": -11, "DD-r²SCAN": -12, "r²SCAN": -10}, "[0 1 0]": {"HSE06": -19, "DD-r²SCAN": -24, "r²SCAN": -25}}}}], "levels": [{"transition": "(+1/-1)", "above_the_valence_band_eV": {"HSE06": 4.26, "DD-r²SCAN": 5.57, "r²SCAN": 3.3}, "growth_of_its_distance_from_the_valence_band_meV_per_GPa": {"HSE06": 7, "DD-r²SCAN": 9, "r²SCAN": 10}, "growth_of_its_distance_from_the_conduction_band_meV_per_GPa": {"HSE06": 49, "DD-r²SCAN": 43, "r²SCAN": 31}}], "agreement_of_the_methods": "Each of the defect's volumes and slopes has 3 methods. Of the 12 that aren't close to zero, they agree on every sign, and their range is a median 24% of the largest size. They agree on the order of the charges' volumes.", "series_in_HSE06": {"hydrostatic_pressure": {"volume_change_%": [-1.5, 0.0, 1.5], "pressure_GPa": [0.57, 0.0, -0.55], "band_gap_eV": [5.543, 5.513, 5.48], "charge_+1": {"change_in_formation_energy_meV": [-4, 0, 4], "the_same_at_the_conduction_band_meV": [26, 0, -29], "mean_distance_from_F_to_its_2_nearest_Ge_Å": [1.892, 1.894, 1.897]}, "charge_-1": {"change_in_formation_energy_meV": [4, 0, -4], "mean_distance_from_F_to_its_1_nearest_Ge_Å": [1.851, 1.846, 1.842]}, "(+1/-1)_above_the_valence_band_eV": [4.261, 4.257, 4.253]}, "biaxial_strain_on_(0 0 1)": {"strain_%": [-2.0, -1.0, 0.0, 1.0, 2.0], "stress_GPa": [-1.51, -0.73, 0.0, 0.7, 1.36], "volume_change_per_unit_strain": 1.55, "band_gap_eV": [5.557, 5.546, 5.513, 5.474, 5.432], "rise_of_the_valence_top_beyond_its_mean_slope_meV": [26, 3, 0, 0, 0], "charge_+1": {"change_in_formation_energy_meV": [-9, -14, 0, 15, 28], "the_same_at_the_conduction_band_meV": [35, 19, 0, -24, -53], "mean_distance_from_F_to_its_2_nearest_Ge_Å": [1.891, 1.893, 1.894, 1.896, 1.898]}, "charge_-1": {"change_in_formation_energy_meV": [46, 32, 0, -32, -61], "mean_distance_from_F_to_its_1_nearest_Ge_Å": [1.852, 1.849, 1.846, 1.844, 1.842]}, "(+1/-1)_above_the_valence_band_eV": [4.284, 4.279, 4.257, 4.233, 4.212]}, "uniaxial_stress_along_[1 0 0]_unless_another_is_named": {"strain_%": [-1.0, 0.0, 1.0], "stress_GPa": [-0.52, 0.0, 0.54], "volume_change_per_unit_strain": 0.58, "band_gap_eV": [5.525, 5.513, 5.498], "charge_+1": {"direction": ["[0 1 0]", null, "[1 1 0]"], "change_in_formation_energy_meV": [-12, 0, -3], "the_same_at_the_conduction_band_meV": [0, 0, -18], "mean_distance_from_F_to_its_2_nearest_Ge_Å": [1.893, 1.894, 1.895]}, "charge_-1": {"direction": ["[1 0 0]", null, "[0 1 0]"], "change_in_formation_energy_meV": [6, 0, -20], "mean_distance_from_F_to_its_1_nearest_Ge_Å": [1.847, 1.846, 1.844]}, "(+1/-1)_above_the_valence_band_eV": [4.266, 4.257, 4.248]}}, "run_times": ["HSE06 relaxation and search for lower states of the perfect supercell, in the DFT code (126 atoms): 28 s on one H200.", "HSE06 relaxation and search for lower states, in the DFT code, 2 runs (126 atoms): 23 to 24 s each on one H200.", "HSE06 relaxations and searches for lower states under strain of the perfect supercell, in the DFT code, 5 runs (126 atoms): 38 to 70 s each on one H200.", "HSE06 relaxations and searches for lower states under strain, in the DFT code, 2 runs (126 atoms): 133 to 136 s each on one H200.", "DD-r²SCAN relaxation and search for lower states of the perfect supercell, in the DFT code (126 atoms): 34 s on one H200.", "DD-r²SCAN relaxation and search for lower states, in the DFT code, 2 runs (126 atoms): 33 to 34 s each on one H200.", "r²SCAN relaxation and search for lower states of the perfect supercell, in the DFT code (126 atoms): 163 s on 8 vCPUs (AMD EPYC).", "r²SCAN relaxation and search for lower states, in the DFT code, 2 runs (126 atoms): 94 to 97 s each on 8 vCPUs (AMD EPYC)."]}